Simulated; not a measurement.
{"series": "Single impacts of Ar at 50 eV on a rearranged form of bare β-Si₃N₄(0001), along the normal", "what_changes": "the aim", "about": "These values are gathered from the members' own records, and the series may have further members that aren't given here. A pair of members is compared in the methods that have both. The methods disagree on it if two put it in opposite orders, each by more than any stated margin, and it's otherwise too close to tell if one is within that margin. Signs are counted likewise. A percentage is null where the mean size is within the margin. Agreement between methods doesn't show that they're right.", "quantities": [{"quantity": "the share of its energy that the projectile takes away, in %", "methods_and_checks": ["Each value is from one trajectory of a neutral atom into a slab at rest, by Born–Oppenheimer dynamics in VASP in the functional that is named. It hasn't been checked against measurements. The periodic cells are small, which can change what leaves and the damage. Such cells were tested against much larger ones with Ar, on a learned potential. Where either cell lost an atom off its top, both lost as many in about 70%. The counts of broken bonds differed by 28% of their mean. Bonds are judged by distance."], "members": [{"member": "a point 0.1 Å from the highest Si atom", "note": "In r²SCAN: The Ar is reflected, and keeps 1.93 eV (3.9% of its energy). Nothing else leaves within 392 fs. Once relaxed, atoms of the slab that have moved by over 1 Å: 2 Si and 1 N (the deepest began 0.7 Å beneath the host's top). The furthest move is 4.75 Å. Bonds between its remaining atoms that are broken: 4 Si–N. New ones: 1 Si–N (1.82 Å). Its own record lists a doubt.", "r²SCAN": 3.9}, {"member": "a point 0.1 Å from the highest atom, which is N", "note": "In r²SCAN: The Ar is reflected, and keeps 3.82 eV (7.6% of its energy). Nothing else leaves within 275 fs. The impact reaches the slab's back, so the slab wasn't relaxed. Its own record lists a doubt.", "r²SCAN": 7.6}, {"member": "a point 0.1 Å from the middle of the widest gap between the top atoms", "note": "In r²SCAN: The Ar is reflected, and keeps 4.34 eV (8.7% of its energy). Nothing else leaves within 299 fs. The impact reaches the slab's back, so the slab wasn't relaxed. Its own record lists a doubt.", "r²SCAN": 8.7}, {"member": "point 1 of an evenly scattered sequence", "note": "In r²SCAN: The Ar is reflected, and keeps 2.82 eV (5.6% of its energy). Nothing else leaves within 298 fs. No bond is left broken or new.", "r²SCAN": 5.6}, {"member": "point 2 of an evenly scattered sequence", "note": "In r²SCAN: The Ar is reflected, and keeps 5.46 eV (10.9% of its energy). Nothing else leaves within 525 fs. Once relaxed, atoms of the slab that have moved by over 1 Å: 3 N (the deepest began 2.2 Å beneath the host's top), of which 1 took a like atom's place. The furthest move is 2.03 Å. Bonds between its remaining atoms that are broken: 5 Si–N. New ones: 3 Si–N and 1 N–N (1.43 to 2.14 Å).", "r²SCAN": 10.9}]}, {"quantity": "the projectile's greatest depth beneath the host's highest atom, in Å", "methods_and_checks": ["Each value is from one trajectory of a neutral atom into a slab at rest, by Born–Oppenheimer dynamics in VASP in the functional that is named. It hasn't been checked against measurements."], "members": [{"member": "a point 0.1 Å from the highest Si atom", "note": "Its own record lists a doubt.", "r²SCAN": -0.35}, {"member": "a point 0.1 Å from the highest atom, which is N", "note": "Its own record lists a doubt.", "r²SCAN": 1.29}, {"member": "a point 0.1 Å from the middle of the widest gap between the top atoms", "note": "Its own record lists a doubt.", "r²SCAN": 3.38}, {"member": "point 1 of an evenly scattered sequence", "r²SCAN": 1.11}, {"member": "point 2 of an evenly scattered sequence", "r²SCAN": 2.19}]}, {"quantity": "the greatest kinetic energy of any of the slab's atoms, in eV", "methods_and_checks": ["Each value is from one trajectory of a neutral atom into a slab at rest, by Born–Oppenheimer dynamics in VASP in the functional that is named. It hasn't been checked against measurements."], "members": [{"member": "a point 0.1 Å from the highest Si atom", "note": "Its own record lists a doubt.", "r²SCAN": 24.11}, {"member": "a point 0.1 Å from the highest atom, which is N", "note": "Its own record lists a doubt.", "r²SCAN": 21.69}, {"member": "a point 0.1 Å from the middle of the widest gap between the top atoms", "note": "Its own record lists a doubt.", "r²SCAN": 15.02}, {"member": "point 1 of an evenly scattered sequence", "r²SCAN": 14.96}, {"member": "point 2 of an evenly scattered sequence", "r²SCAN": 6.0}]}, {"quantity": "the potential energy at the step with the greatest force on the projectile, in eV", "methods_and_checks": ["Single points in VASP on structures from one r²SCAN trajectory for each member, counted from the slab at rest and the projectile far away. All the methods share those structures, and what an impact leaves is partly chance, so their agreement doesn't make a jump between members a trend. No such energy has been checked against a measurement."], "members": [{"member": "a point 0.1 Å from the highest Si atom", "note": "Its own record lists a doubt.", "r²SCAN": 26.51, "r²SCAN+rVV10": 26.36, "PBEsol": 25.78, "RPBE": 27.27}, {"member": "a point 0.1 Å from the highest atom, which is N", "note": "Its own record lists a doubt.", "r²SCAN": 17.65, "r²SCAN+rVV10": 17.49, "PBEsol": 16.7, "RPBE": 18.03, "HSE06": 17.56}, {"member": "a point 0.1 Å from the middle of the widest gap between the top atoms", "note": "Its own record lists a doubt.", "r²SCAN": 12.54, "r²SCAN+rVV10": 12.34, "PBEsol": 11.64, "RPBE": 12.75}, {"member": "point 1 of an evenly scattered sequence", "r²SCAN": 24.3, "r²SCAN+rVV10": 24.12, "PBEsol": 23.37, "RPBE": 25.0}, {"member": "point 2 of an evenly scattered sequence", "r²SCAN": 9.83, "r²SCAN+rVV10": 9.68, "PBEsol": 9.05, "RPBE": 9.89}], "agreement": {"margin": 0.2, "all methods": {"on_each_member's_sign": {"agree": 5, "disagree": 0}, "on_each_pair's_order": {"agree": 10, "disagree": 0}}, "r²SCAN+rVV10 against r²SCAN": {"on_each_member's_sign": {"agree": 5, "disagree": 0}, "on_each_pair's_order": {"agree": 10, "disagree": 0}, "mean_difference": -0.168, "mean_absolute_difference_as_percent_of_the_mean_size": 0.9, "mean_absolute_difference_in_changes_between_members_as_percent_of_their_mean_size": 0.3}, "PBEsol against r²SCAN": {"on_each_member's_sign": {"agree": 5, "disagree": 0}, "on_each_pair's_order": {"agree": 10, "disagree": 0}, "mean_difference": -0.858, "mean_absolute_difference_as_percent_of_the_mean_size": 4.7, "mean_absolute_difference_in_changes_between_members_as_percent_of_their_mean_size": 1.3}, "RPBE against r²SCAN": {"on_each_member's_sign": {"agree": 5, "disagree": 0}, "on_each_pair's_order": {"agree": 10, "disagree": 0}, "mean_difference": 0.422, "mean_absolute_difference_as_percent_of_the_mean_size": 2.3, "mean_absolute_difference_in_changes_between_members_as_percent_of_their_mean_size": 4.2}}}, {"quantity": "the lasting energy of the relaxed slab and of all that left it, in eV", "methods_and_checks": ["Single points in VASP on structures from one r²SCAN trajectory for each member, counted from the slab at rest and the projectile far away. All the methods share those structures, and what an impact leaves is partly chance, so their agreement doesn't make a jump between members a trend. No such energy has been checked against a measurement. The periodic cells are small, which can change what leaves and the damage. Such cells were tested against much larger ones with Ar, on a learned potential. Where either cell lost an atom off its top, both lost as many in about 70%. The counts of broken bonds differed by 28% of their mean. Bonds are judged by distance."], "members": [{"member": "a point 0.1 Å from the highest Si atom", "note": "Its own record lists a doubt.", "r²SCAN": 4.36, "r²SCAN+rVV10": 4.45, "PBEsol": 4.84, "RPBE": 3.98}, {"member": "a point 0.1 Å from the highest atom, which is N", "note": "The impact reaches the slab's back, so the slab wasn't relaxed. Its own record lists a doubt."}, {"member": "a point 0.1 Å from the middle of the widest gap between the top atoms", "note": "The impact reaches the slab's back, so the slab wasn't relaxed. Its own record lists a doubt."}, {"member": "point 1 of an evenly scattered sequence", "note": "No bond is left broken or new."}, {"member": "point 2 of an evenly scattered sequence", "r²SCAN": 4.6, "r²SCAN+rVV10": 4.61, "PBEsol": 4.41, "RPBE": 4.27}], "agreement": {"margin": 0.3, "all methods": {"on_each_member's_sign": {"agree": 2, "disagree": 0}, "on_each_pair's_order": {"agree": 0, "disagree": 0, "too_close_to_tell": 1}}, "r²SCAN+rVV10 against r²SCAN": {"on_each_member's_sign": {"agree": 2, "disagree": 0}, "on_each_pair's_order": {"agree": 0, "disagree": 0, "too_close_to_tell": 1}, "mean_difference": 0.05, "mean_absolute_difference_as_percent_of_the_mean_size": 1.1, "mean_absolute_difference_in_changes_between_members_as_percent_of_their_mean_size": null}, "PBEsol against r²SCAN": {"on_each_member's_sign": {"agree": 2, "disagree": 0}, "on_each_pair's_order": {"agree": 0, "disagree": 0, "too_close_to_tell": 1}, "mean_difference": 0.145, "mean_absolute_difference_as_percent_of_the_mean_size": 7.5, "mean_absolute_difference_in_changes_between_members_as_percent_of_their_mean_size": null}, "RPBE against r²SCAN": {"on_each_member's_sign": {"agree": 2, "disagree": 0}, "on_each_pair's_order": {"agree": 0, "disagree": 0, "too_close_to_tell": 1}, "mean_difference": -0.355, "mean_absolute_difference_as_percent_of_the_mean_size": 7.9, "mean_absolute_difference_in_changes_between_members_as_percent_of_their_mean_size": null}}}]}